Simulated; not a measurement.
{"series": "Pairs of Mg on a site of In with a defect on a site of In in zinc-blende InP, at the charge 0", "what_changes": "the partner", "about": "These values are gathered from the members' own records, and the series may have further members that aren't given here. A pair of members is compared in the methods that have both. The methods disagree on it if two put it in opposite orders, each by more than any stated margin, and it's otherwise too close to tell if one is within that margin. Signs are counted likewise. A percentage is null where the mean size is within the margin. Agreement between methods doesn't show that they're right.", "quantities": [{"quantity": "the relaxation volume, in Å³", "methods_and_checks": ["Plane-wave PAW DFT, from supercells' stresses, with each method on its own lattice. Against measurements, and as a share of their mean size, HSE06 missed the volumes of 12 dopants in Si, Ge, GaAs and diamond by 20% on average, the pressure shifts of 16 levels in Si, Ge, GaAs and InP by 19%, and the traceless dipoles of 6 defects in Si and diamond by 26%, with every clear sign right. Most of those levels' shifts are largely the band's own. No other host was checked, and so no oxide or nitride."], "members": [{"member": "Be on a site of In", "HSE06": -10.5, "DD-r²SCAN": -11.0, "r²SCAN": -11.7}, {"member": "P on a site of In", "HSE06": -14.1, "DD-r²SCAN": -13.6, "r²SCAN": -14.0}, {"member": "Si on a site of In", "HSE06": -19.9, "DD-r²SCAN": -19.4, "r²SCAN": -19.9}, {"member": "Sn on a site of In", "HSE06": -2.6, "DD-r²SCAN": -2.4, "r²SCAN": -2.5}], "agreement": {"margin": 0.7, "all methods": {"on_each_member's_sign": {"agree": 4, "disagree": 0}, "on_each_pair's_order": {"agree": 6, "disagree": 0}}, "DD-r²SCAN against HSE06": {"on_each_member's_sign": {"agree": 4, "disagree": 0}, "on_each_pair's_order": {"agree": 6, "disagree": 0}, "mean_difference": 0.175, "mean_absolute_difference_as_percent_of_the_mean_size": 3.6, "mean_absolute_difference_in_changes_between_members_as_percent_of_their_mean_size": 5.9}, "r²SCAN against HSE06": {"on_each_member's_sign": {"agree": 4, "disagree": 0}, "on_each_pair's_order": {"agree": 6, "disagree": 0}, "mean_difference": -0.25, "mean_absolute_difference_as_percent_of_the_mean_size": 3.0, "mean_absolute_difference_in_changes_between_members_as_percent_of_their_mean_size": 7.2}}}]}